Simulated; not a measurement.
{"material": "Fm-3m LaSb(100) on P-4m2 AlInP₂(001) [zincblende (100)]", "family": "metals on semiconductors and insulators", "design": {"substrate": "AlInP2", "film": "LaSb", "fit": 1}, "method": "One abrupt interface between two stoichiometric slabs in vacuum, at 0 K, with the film strained to the substrate. Indices are on the axes of each space group's standard setting. Each crystal was relaxed beforehand in r²SCAN+rVV10 in VASP. The learned potential PET-MAD ranked its faces and endings, and with D3 chose the arrangement, and but for magnetic metals and some other magnets set the film's thinning and inner displacements and each slab's far face, which DFT holds as they are. r²SCAN+rVV10 in our DFT code (PAW, 480 eV, dipole correction) relaxed up to 6 Å on each side of the interface, and the same atoms of each slab alone, for up to three pairs of endings. The values are those of the pair with the highest work of separation less the cost of its two cuts, which is the potential's less what the bare slabs gain in DFT. Band edges are those of the unstrained bulk crystals in HSE06, plus any spin–orbit shift from r²SCAN in VASP, lined up by the atoms' potentials in each slab's middle, and followed to the interface along any field there.", "check_against_measurements": {"summary": "The barriers were compared with published measurements on 249 pairs, whatever face was measured and with a pair's two barriers related by its measured gap, and were 0.45 eV off for electrons and 0.53 for holes (root mean square), with the largest misses on wide gaps. Their differences between two substrates under one metal beat predicting none, though for electrons only narrowly without the gaps of over 5 eV, but those between two metals on one substrate didn't: they were 0.44 eV off against 0.38, though 70% of those measured at 0.2 eV or more had the right sign. The works were compared with those of 62 pairs, mostly from liquid drops on ceramics or glass and then raised by 28% (the median by which the solid metals' calculated surface energies exceed their liquids' measured surface tensions), and were 0.76 J/m² too high on average, most of all on nitrides, SiC and diamond, and their differences were worse than predicting none (1.04 against 0.54 J/m²). The dipole is unchecked. Where two metals' barriers were calculated to differ by 0.65 eV or more, the measured difference was typically a third of that, so a ranking of metals is the calculation's, and may not hold in real contacts. The 25 electron barriers that were calculated at 0.6 eV or less, with 1.5 eV or more for holes, were 0.5 eV too low on average. About a fifth of the library was added after this comparison: most of its magnets, ordered alloys and semimetals, every crystal of over 24 atoms, and those with Pr, Nd or a noble gas. Eleven electron barriers with those metals, seven of them Cr's, were then 0.77 eV off, or 0.43 without Cr on BN, which was 2.2 eV too low. Three more were stopped unfinished.", "properties": {"electron barrier": {"bar": "missed, with an error in a change of substrate of 0.63 eV, against a bar of 0.40 and 1.31 for predicting no change", "least_change_taken_as_resolved": "0.65 eV"}, "hole barrier": {"bar": "missed, with an error in a change of substrate of 0.80 eV, against a bar of 0.40 and 1.71 for predicting no change", "least_change_taken_as_resolved": "0.8 eV"}}, "failed": {"a barrier's change between two metals on one substrate": "an error of 0.44 eV, against a bar of 0.40 and 0.38 for predicting no change", "work of separation": "an error in a change of 1.04 J/m², against a bar of 0.45 and 0.54 for predicting no change"}}, "warnings": ["Under this face, AlInP₂'s ordered cell has planes with unlike shares of In and Al, where a random alloy's are alike. So its bare levels and the values belong to this ordering and ending, and needn't be the alloy's.", "AlInP₂ is a small ordered cell, which stands for a crystal whose mixed atoms are usually disordered. Its gap and band edges may differ from a random one's by a few tenths of an eV.", "Nothing tests how far the two crystals would react in time, or whether this interface could be grown. Other faces, endings or oxygen contents can give very different values."], "caution": "Some of these results are doubtful; see the notes after them.", "substrate": {"formula": "AlInP2", "space_group": "P-4m2", "lattice_lengths_A": [4.0, 4.0, 5.688], "face": "(001)", "cells_in_the_ending": 2, "outer_planes_before_relaxing": "In, P₂ at 1.5 Å, Al₂ at 2.8 Å", "on_the_relaxed_bare_face": "each element's outermost atom lies at a depth of 0.0 Å for In, 0.4 Å for P and 1.7 Å for Al", "hse06_gap_eV": 2.19, "r2scan_rvv10_gap_without_spin_orbit_coupling_eV": 1.84, "spin_orbit_coupling_included": true, "bare_ionisation_energy_eV": 5.23, "bare_electron_affinity_eV": 3.05}, "film": {"formula": "LaSb", "space_group": "Fm-3m", "lattice_lengths_A": [6.539, 6.539, 6.539], "face": "(100)", "cells_in_the_ending": 1, "outer_planes_before_relaxing": "LaSb, LaSb at 3.3 Å", "on_the_relaxed_bare_face": "each element's outermost atom lies at a depth of 0.0 Å for Sb and 0.1 Å for La", "note": "The lattice lengths are the unstrained crystal's, and the bare levels the strained film's.", "bare_work_function_eV": 3.77}, "fit": "8 cells of LaSb(100) on 10 of AlInP₂(001), with [010] along [1-30], in 160.0 Å² and 224 atoms; the film is strained by −3.3% and −3.3% in the plane and +0.6% along its normal", "values": {"electron_barrier_eV": 1.38, "hole_barrier_eV": 0.81, "work_of_separation_J_per_m2": 0.84, "shortest_distance_across_A": 2.8, "interface_dipole_eV": -0.65}, "standard_errors": {"electron_barrier_eV": 0.05, "hole_barrier_eV": 0.05, "interface_dipole_eV": 0.05}, "definitions": {"electron_barrier_eV": "The substrate's conduction edge less the Fermi level.", "hole_barrier_eV": "The Fermi level less the substrate's valence edge.", "work_of_separation_J_per_m2": "The energy to part the interface into two relaxed slabs, with the film still strained.", "shortest_distance_across_A": "The shortest distance between an atom of the substrate and one of the film.", "interface_dipole_eV": "How far joining raises the film's levels against the substrate's, from where a common vacuum level puts them.", "standard_errors": "Rough allowances for tied endings, a field in a slab, charge in r²SCAN's bands or a semimetal's gap on the k-mesh. They aren't statistical, and leave out the method's own error."}, "search": ["the learned potential PET-MAD, with D3's dispersion, relaxed 32 placings, and has a work of separation of 0.86 J/m² for this one", "AlInP₂(001) is made neutral by a partly filled outer plane, and ends, before relaxing and in 2 cells of its face, in In, P₂ at 1.5 Å, Al₂ at 2.8 Å", "LaSb ends, before relaxing and in one cell of its face, in LaSb, LaSb at 3.3 Å", "AlInP₂'s indices are on its ordered cell's axes, and its (001) is the (100) face of its parent zincblende"], "other_endings": [], "bonding": "shortest distance across 2.80 Å (Sb–In, the film's atom first); contacts within 1.17 times their covalent radii and 0.7 Å of both atoms' shortest: Sb–In 3.8 per nm² at 2.80–3.09 Å, La–P 5.0 per nm² at 3.03–3.36 Å, La–In 3.8 per nm² at 3.36–3.46 Å", "structure": {"cell_A": [[-4.0, 11.999, 0.0], [-11.999, -4.0, 0.0], [0.0, 0.0, 48.0]], "symbols": "In P P Al Al P P In In P P Al Al P P In In P P Al Al P P In In P P Al Al P P In In P P Al Al P P In In P P Al Al P P In In P P Al Al P P In In P P Al Al P P In In P P Al Al P P In In P P Al Al P P In In P P Al Al P P In In P P Al Al P P In In P P Al Al P P In In P P Al Al P P In In P P Al Al P P In In P P Al Al P P In In P P Al Al P P In In P P Al Al P P In In P P Al Al P P In In P P Al Al P P In La Sb La Sb La Sb La Sb La Sb La Sb La Sb La Sb La Sb La Sb La Sb La Sb La Sb La Sb La Sb La Sb La Sb La Sb La Sb La Sb La Sb La Sb La Sb La Sb La Sb La Sb La Sb La Sb La Sb La Sb La Sb La Sb", "substrate_atoms": 160, "positions_from_the_learned_potential_A": [[-8.0, 0.01, 7.38], [-8.0, 5.65, 7.68], [-8.0, 2.36, 7.68], [-6.0, 2.0, 9.04], [-6.0, 6.0, 9.04], [-5.98, 4.0, 10.36], [-10.01, 4.0, 10.36], [-8.0, -0.0, 11.9], [-8.0, 4.0, 11.9], [-8.0, 6.0, 13.45], [-8.0, 2.0, 13.45], [-6.0, 2.0, 14.75], [-6.0, 6.0, 14.75], [-6.0, 4.0, 16.04], [-10.0, 4.0, 16.04], [-8.0, -0.0, 17.59], [-8.0, 4.0, 17.59], [-8.0, 6.0, 19.14], [-8.0, 2.0, 19.14], [-6.0, 2.0, 20.43], [-6.0, 6.0, 20.43], [-6.0, 4.0, 21.73], [-10.0, 4.0, 21.73], [-8.01, 0.02, 23.31], [-8.0, 4.0, 23.25], [-7.9, 5.94, 24.82], [-8.1, 2.06, 24.82], [-6.1, 2.02, 26.08], [-5.96, 5.94, 26.24], [-5.72, 3.86, 27.55], [-10.29, 4.14, 27.55], [-8.0, 4.0, 28.45], [-12.0, 4.01, 7.38], [-8.0, -2.35, 7.68], [-12.0, 6.36, 7.68], [-10.0, 6.0, 9.04], [-6.0, -2.0, 9.04], [-9.98, 8.0, 10.36], [-14.01, 8.0, 10.36], [-12.0, 4.0, 11.9], [-12.0, 8.0, 11.9], [-8.0, -2.0, 13.45], [-12.0, 6.0, 13.45], [-10.0, 6.0, 14.75], [-6.0, -2.0, 14.75], [-10.0, 8.0, 16.04], [-14.0, 8.0, 16.04], [-12.0, 4.0, 17.59], [-12.0, 8.0, 17.59], [-8.0, -2.0, 19.14], [-12.0, 6.0, 19.14], [-10.0, 6.0, 20.43], [-6.0, -2.0, 20.43], [-10.0, 8.0, 21.73], [-14.0, 8.0, 21.73], [-11.99, 3.97, 23.3], [-12.0, 7.95, 23.23], [-8.01, -2.07, 24.76], [-11.93, 6.01, 24.8], [-9.9, 5.98, 26.08], [-6.0, -2.0, 26.01], [-9.5, 8.04, 27.28], [-14.13, 7.91, 27.52], [-11.75, 7.8, 28.17], [-0.0, 0.01, 7.38], [-12.0, 1.65, 7.68], [-12.0, -1.64, 7.68], [-10.0, -2.0, 9.04], [-10.0, 2.0, 9.04], [-9.98, -0.0, 10.36], [-2.02, 4.0, 10.36], [0.0, 0.0, 11.9], [-12.0, -0.0, 11.9], [-12.0, 2.0, 13.45], [-12.0, -2.0, 13.45], [-10.0, -2.0, 14.75], [-10.0, 2.0, 14.75], [-10.0, -0.0, 16.04], [-2.0, 4.0, 16.04], [0.0, 0.0, 17.59], [-12.0, -0.0, 17.59], [-12.0, 2.0, 19.14], [-12.0, -2.0, 19.14], [-10.0, -2.0, 20.43], [-10.0, 2.0, 20.43], [-10.0, -0.0, 21.73], [-2.0, 4.0, 21.73], [-12.0, -4.0, 23.28], [-11.99, 0.01, 23.31], [-12.01, 1.99, 24.9], [-11.99, -2.02, 24.84], [-9.95, -2.07, 26.13], [-10.04, 2.06, 26.25], [-9.69, -0.04, 27.44], [-2.2, 3.94, 27.47], [-11.94, -0.72, 28.19], [-4.0, 4.01, 7.38], [-4.0, 9.65, 7.68], [-4.0, 6.36, 7.68], [-2.0, 6.0, 9.04], [-14.0, 6.0, 9.04], [-13.98, 4.0, 10.36], [-6.02, 8.0, 10.36], [-4.0, 4.0, 11.9], [-4.0, 8.0, 11.9], [-4.0, 10.0, 13.45], [-4.0, 6.0, 13.45], [-2.0, 6.0, 14.75], [-14.0, 6.0, 14.75], [-14.0, 4.0, 16.04], [-6.0, 8.0, 16.04], [-4.0, 4.0, 17.59], [-4.0, 8.0, 17.59], [-4.0, 10.0, 19.14], [-4.0, 6.0, 19.14], [-2.0, 6.0, 20.43], [-14.0, 6.0, 20.43], [-14.0, 4.0, 21.73], [-6.0, 8.0, 21.73], [-4.01, 4.03, 23.3], [-4.01, 8.0, 23.31], [-4.01, 10.02, 24.84], [-3.99, 6.01, 24.9], [-2.0, 6.0, 26.23], [-13.94, 5.98, 26.08], [-13.81, 4.06, 27.48], [-6.32, 8.04, 27.43], [-4.08, 8.72, 28.19], [-8.0, 8.01, 7.38], [-4.0, 1.65, 7.68], [-8.0, 10.36, 7.68], [-6.0, 10.0, 9.04], [-2.0, 2.0, 9.04], [-1.98, -0.0, 10.36], [-6.02, 0.0, 10.36], [-8.0, 8.0, 11.9], [-4.0, 0.0, 11.9], [-4.0, 2.0, 13.45], [-8.0, 10.0, 13.45], [-6.0, 10.0, 14.75], [-2.0, 2.0, 14.75], [-2.0, 0.0, 16.04], [-6.0, -0.0, 16.04], [-8.0, 8.0, 17.59], [-4.0, 0.0, 17.59], [-4.0, 2.0, 19.14], [-8.0, 10.0, 19.14], [-6.0, 10.0, 20.43], [-2.0, 2.0, 20.43], [-2.0, 0.0, 21.73], [-6.0, -0.0, 21.73], [-7.99, 7.98, 23.31], [-4.0, 0.05, 23.23], [-4.07, 1.99, 24.8], [-7.99, 10.07, 24.75], [-6.05, 10.07, 26.12], [-2.06, 2.03, 26.08], [-1.87, 0.09, 27.51], [-6.49, -0.04, 27.28], [-4.24, 0.18, 28.17], [-4.99, -0.01, 40.47], [-7.99, -1.01, 40.62], [-7.99, -1.02, 37.3], [-5.0, -0.02, 37.29], [-4.98, -0.05, 34.05], [-7.99, -0.98, 33.96], [-8.0, -0.78, 29.95], [-4.91, -0.17, 30.87], [-6.99, 5.98, 40.47], [-9.99, 4.99, 40.62], [-9.99, 4.98, 37.3], [-7.0, 5.98, 37.29], [-7.05, 5.97, 34.01], [-10.03, 5.0, 34.02], [-10.18, 5.03, 30.73], [-7.11, 5.88, 30.74], [-4.99, 9.98, 40.47], [-7.99, 8.99, 40.62], [-7.99, 8.98, 37.3], [-5.0, 9.98, 37.29], [-5.02, 9.96, 34.01], [-8.0, 8.96, 33.97], [-7.99, 8.77, 29.96], [-5.01, 9.87, 30.71], [-10.99, -2.01, 40.47], [-1.99, 0.99, 40.62], [-1.99, 0.98, 37.3], [-11.0, -2.02, 37.29], [-10.97, -1.98, 34.01], [-1.96, 0.96, 33.97], [-1.92, 0.97, 30.6], [-10.99, -1.88, 30.7], [-2.99, 3.99, 40.47], [-5.99, 2.99, 40.62], [-5.99, 2.98, 37.3], [-3.0, 3.98, 37.29], [-2.96, 3.94, 34.09], [-5.96, 2.98, 34.02], [-5.81, 2.97, 30.72], [-2.89, 3.96, 30.93], [-12.99, 3.99, 40.47], [-3.99, 6.99, 40.62], [-3.99, 6.98, 37.3], [-12.99, 3.98, 37.29], [-13.02, 4.03, 34.09], [-4.03, 6.96, 34.11], [-4.01, 6.84, 31.0], [-13.1, 4.03, 30.93], [-10.99, 7.98, 40.47], [-13.99, 6.99, 40.62], [-13.99, 6.98, 37.3], [-11.0, 7.98, 37.29], [-11.01, 8.02, 34.05], [-14.03, 7.02, 33.97], [-14.07, 7.02, 30.59], [-11.09, 8.17, 30.87], [-8.99, 1.99, 40.47], [-11.99, 0.99, 40.62], [-11.99, 0.98, 37.3], [-9.0, 1.98, 37.29], [-8.94, 2.0, 34.01], [-11.97, 1.03, 34.11], [-11.97, 1.15, 31.0], [-8.88, 2.11, 30.74]], "relaxed_positions_A": [[-8.0, 0.01, 7.38], [-8.0, 5.65, 7.68], [-8.0, 2.36, 7.68], [-6.0, 2.0, 9.04], [-6.0, 6.0, 9.04], [-5.98, 4.0, 10.36], [-10.01, 4.0, 10.36], [-8.0, 0.0, 11.9], [-8.0, 4.0, 11.9], [-8.0, 6.0, 13.45], [-8.0, 2.0, 13.45], [-6.0, 2.0, 14.75], [-6.0, 6.0, 14.75], [-6.0, 4.0, 16.04], [-10.0, 4.0, 16.04], [-8.0, 0.0, 17.59], [-8.0, 4.0, 17.59], [-8.0, 6.0, 19.14], [-8.0, 2.0, 19.14], [-6.0, 2.0, 20.43], [-6.0, 6.0, 20.43], [-6.0, 4.0, 21.73], [-10.0, 4.0, 21.73], [-8.01, 0.02, 23.3], [-8.0, 4.0, 23.25], [-7.9, 5.95, 24.83], [-8.09, 2.05, 24.83], [-6.09, 2.04, 26.08], [-5.95, 5.93, 26.24], [-5.7, 3.86, 27.59], [-10.3, 4.14, 27.59], [-8.0, 4.0, 28.49], [-12.0, 4.01, 7.38], [-8.0, -2.35, 7.68], [-12.0, 6.36, 7.68], [-10.0, 6.0, 9.04], [-6.0, -2.0, 9.04], [-9.98, 8.0, 10.36], [-14.01, 8.0, 10.36], [-12.0, 4.0, 11.9], [-12.0, 8.0, 11.9], [-8.0, -2.0, 13.45], [-12.0, 6.0, 13.45], [-10.0, 6.0, 14.75], [-6.0, -2.0, 14.75], [-10.0, 8.0, 16.04], [-14.0, 8.0, 16.04], [-12.0, 4.0, 17.59], [-12.0, 8.0, 17.59], [-8.0, -2.0, 19.14], [-12.0, 6.0, 19.14], [-10.0, 6.0, 20.43], [-6.0, -2.0, 20.43], [-10.0, 8.0, 21.73], [-14.0, 8.0, 21.73], [-11.99, 3.97, 23.29], [-12.0, 7.96, 23.23], [-8.02, -2.06, 24.76], [-11.94, 6.0, 24.8], [-9.91, 5.96, 26.08], [-6.0, -2.0, 25.98], [-9.56, 8.03, 27.25], [-14.16, 7.89, 27.54], [-11.78, 7.75, 28.2], [-0.0, 0.01, 7.38], [-12.0, 1.65, 7.68], [-12.0, -1.64, 7.68], [-10.0, -2.0, 9.04], [-10.0, 2.0, 9.04], [-9.98, -0.0, 10.36], [-2.02, 4.0, 10.36], [0.0, 0.0, 11.9], [-12.0, 0.0, 11.9], [-12.0, 2.0, 13.45], [-12.0, -2.0, 13.45], [-10.0, -2.0, 14.75], [-10.0, 2.0, 14.75], [-10.0, 0.0, 16.04], [-2.0, 4.0, 16.04], [0.0, 0.0, 17.59], [-12.0, 0.0, 17.59], [-12.0, 2.0, 19.14], [-12.0, -2.0, 19.14], [-10.0, -2.0, 20.43], [-10.0, 2.0, 20.43], [-10.0, 0.0, 21.73], [-2.0, 4.0, 21.73], [-12.0, -4.0, 23.27], [-11.99, 0.0, 23.31], [-12.0, 2.0, 24.88], [-11.99, -2.02, 24.85], [-9.95, -2.07, 26.13], [-10.05, 2.07, 26.24], [-9.74, -0.04, 27.43], [-2.23, 3.96, 27.46], [-11.99, -0.74, 28.21], [-4.0, 4.01, 7.38], [-4.0, 9.65, 7.68], [-4.0, 6.36, 7.68], [-2.0, 6.0, 9.04], [-14.0, 6.0, 9.04], [-13.98, 4.0, 10.36], [-6.02, 8.0, 10.36], [-4.0, 4.0, 11.9], [-4.0, 8.0, 11.9], [-4.0, 10.0, 13.45], [-4.0, 6.0, 13.45], [-2.0, 6.0, 14.75], [-14.0, 6.0, 14.75], [-14.0, 4.0, 16.04], [-6.0, 8.0, 16.04], [-4.0, 4.0, 17.59], [-4.0, 8.0, 17.59], [-4.0, 10.0, 19.14], [-4.0, 6.0, 19.14], [-2.0, 6.0, 20.43], [-14.0, 6.0, 20.43], [-14.0, 4.0, 21.73], [-6.0, 8.0, 21.73], [-4.01, 4.03, 23.29], [-4.01, 7.99, 23.31], [-4.01, 10.02, 24.85], [-4.0, 6.0, 24.88], [-2.0, 6.0, 26.19], [-13.94, 5.96, 26.08], [-13.76, 4.04, 27.46], [-6.26, 8.04, 27.43], [-4.01, 8.74, 28.21], [-8.0, 8.01, 7.38], [-4.0, 1.65, 7.68], [-8.0, 10.36, 7.68], [-6.0, 10.0, 9.04], [-2.0, 2.0, 9.04], [-1.98, -0.0, 10.36], [-6.02, 0.0, 10.36], [-8.0, 8.0, 11.9], [-4.0, 0.0, 11.9], [-4.0, 2.0, 13.45], [-8.0, 10.0, 13.45], [-6.0, 10.0, 14.75], [-2.0, 2.0, 14.75], [-2.0, 0.0, 16.04], [-6.0, 0.0, 16.04], [-8.0, 8.0, 17.59], [-4.0, 0.0, 17.59], [-4.0, 2.0, 19.14], [-8.0, 10.0, 19.14], [-6.0, 10.0, 20.43], [-2.0, 2.0, 20.43], [-2.0, 0.0, 21.73], [-6.0, 0.0, 21.73], [-7.99, 7.98, 23.3], [-4.0, 0.04, 23.23], [-4.06, 2.0, 24.8], [-7.98, 10.06, 24.75], [-6.05, 10.07, 26.13], [-2.06, 2.04, 26.08], [-1.83, 0.11, 27.54], [-6.44, -0.04, 27.25], [-4.22, 0.24, 28.2], [-5.0, -0.0, 40.58], [-8.0, -1.0, 40.73], [-7.99, -1.01, 37.41], [-5.0, -0.01, 37.4], [-4.98, -0.05, 34.13], [-7.99, -0.98, 34.05], [-7.99, -0.74, 29.82], [-4.93, -0.18, 30.88], [-7.0, 6.0, 40.58], [-10.0, 5.0, 40.73], [-9.99, 4.99, 37.41], [-7.0, 5.99, 37.4], [-7.04, 5.98, 34.09], [-10.03, 5.01, 34.11], [-10.18, 5.03, 30.82], [-7.11, 5.89, 30.77], [-5.0, 10.0, 40.58], [-8.0, 9.0, 40.73], [-7.99, 8.99, 37.41], [-5.0, 9.99, 37.4], [-5.02, 9.96, 34.08], [-8.01, 8.97, 34.05], [-8.0, 8.74, 29.82], [-5.04, 9.85, 30.74], [-10.99, -2.0, 40.58], [-2.0, 1.0, 40.73], [-2.0, 0.99, 37.41], [-11.0, -2.0, 37.4], [-10.97, -1.98, 34.08], [-1.96, 0.96, 34.05], [-1.91, 0.95, 30.69], [-10.95, -1.86, 30.74], [-3.0, 4.0, 40.58], [-6.0, 3.0, 40.73], [-6.0, 2.99, 37.41], [-3.0, 3.99, 37.4], [-2.97, 3.95, 34.18], [-5.96, 2.98, 34.1], [-5.82, 2.96, 30.82], [-2.88, 3.95, 30.99], [-12.99, 4.0, 40.58], [-4.0, 7.0, 40.73], [-4.0, 6.99, 37.41], [-13.0, 3.99, 37.4], [-13.03, 4.03, 34.18], [-4.03, 6.96, 34.16], [-4.01, 6.83, 31.02], [-13.11, 4.04, 30.99], [-10.99, 8.0, 40.58], [-14.0, 7.0, 40.73], [-13.99, 6.99, 37.41], [-11.0, 7.99, 37.4], [-11.02, 8.04, 34.13], [-14.03, 7.03, 34.05], [-14.09, 7.04, 30.68], [-11.07, 8.17, 30.88], [-8.99, 2.0, 40.58], [-12.0, 1.0, 40.73], [-11.99, 0.99, 37.41], [-9.0, 1.99, 37.4], [-8.95, 2.01, 34.09], [-11.96, 1.03, 34.17], [-11.98, 1.16, 31.02], [-8.89, 2.11, 30.77]], "largest_force_eV_per_A": 0.026}, "notes_on_the_results": {"known_limit": "Against measurements of liquid metals on crystals with a gap, this method's works of separation did worse than predicting no change. They are those of ideal, clean faces, and can be many times the measured ones, above all on diamond, SiC and nitrides. ", "warnings": ["AlInP₂'s bare levels, and so the dipole, are those of its partly filled plane, and may be far from a real surface's. So may the line-up, where the crystals hardly bond.", "LaSb has few states at its Fermi level, which its faces, strain or doping can therefore move, and it's calculated without spin–orbit coupling. On this k-mesh its slab shows a gap of 0.10 eV, within which that level is unsure, and the standard errors allow half of it."]}, "run_times": ["structure search with the learned potential PET-MAD and D3 (224 atoms): 658 s on 16 vCPUs (AMD EPYC).", "r²SCAN+rVV10 potentials and edges of a bulk crystal in our DFT code (4 atoms): 5 s on 16 vCPUs (AMD EPYC).", "HSE06 band edges of a bulk crystal in our DFT code (4 atoms): 7 s on 16 vCPUs (AMD EPYC).", "r²SCAN+rVV10 relaxation of a slab in our DFT code, 3 runs (64 to 224 atoms): 101 to 572 s each on 16 vCPUs (AMD EPYC).", "r²SCAN+rVV10 single point of a slab in our DFT code, 2 runs (160 to 224 atoms): 196 to 650 s each on 60 vCPUs (Intel Xeon).", "r²SCAN+rVV10 single point of a slab in our DFT code (64 atoms): 127 s on 16 vCPUs (AMD EPYC)."]}